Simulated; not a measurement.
{"series": "Adsorption of AlCl3 on amorphous Al₂O₃, beyond DFT", "what_changes": "how the surface is ended", "about": "These values are gathered from the members' own records, and the series may have further members that aren't given here. A pair of members is compared in the methods that have both. The methods disagree on it if two put it in opposite orders, each by more than any stated margin, and it's otherwise too close to tell if one is within that margin. Signs are counted likewise. A percentage is null where the mean size is within the margin. Agreement between methods doesn't show that they're right.", "quantities": [{"quantity": "adsorption energy, in eV", "methods_and_checks": ["Plane-wave PAW DFT, with one adsorbate in a periodic slab's cell. A learned potential proposed the poses, r²SCAN+rVV10 relaxed the best, and the other functionals took its lowest structure, which they relaxed again on metals and left as it was elsewhere, so another form may be lower in them. Each value is for the lowest structure found in which the adsorbate stays whole, counted from the clean slab and the free adsorbate, and is negative for binding. A member that reacted in every start, or in effect in its lowest structure, is missing. Reactions weren't searched for and no barrier was calculated, so a member with no remark on a lower product may be only metastable too. Members can also differ in their cell, as each one's coverage shows, and unlike surfaces in their slab's thickness and in how fully they're ended. The methods beyond DFT are single points on r²SCAN+rVV10's structures. The RPA takes the whole slab and PBEsol's orbitals, and rSE adds renormalised single excitations. A CCSD(T)-corrected value is RPA+rSE's on the slab, or failing that r²SCAN+rVV10's, plus CCSD(T)'s difference from it on a capped cluster."], "members": [{"member": "amorphous Al₂O₃ with 7.2 F per nm²", "note": "0.9 per nm²; Al bonded to the surface's O at 1.78 Å, with 1 Al–O and 1 Al–F bonds of the slab opened, reaching below the outermost atoms; counted from a metastable form of the clean slab; counted from the monomer, though its vapour can be largely dimers; in r²SCAN+rVV10 its class is unchecked against measurements; in RPA+rSE its class is unchecked against measurements", "RPA+rSE": -2.42, "RPA": -2.26, "r²SCAN+rVV10": -2.58, "rev-vdW-DF2": -2.26, "RPBE-D3": -2.06, "HSE06-D3": -2.56, "ωB97M-V": -2.57}, {"member": "amorphous Al₂O₃ with 7.2 OH per nm²", "note": "0.9 per nm²; Al bonded to the surface's O at 1.80 Å, hydrogen-bonded, with 1 O–H bond of the slab opened, reaching below the outermost atoms; counted from a metastable form of the clean slab; counted from the monomer, though its vapour can be largely dimers; in r²SCAN+rVV10 its class is unchecked against measurements; in RPA+rSE its class is unchecked against measurements", "RPA+rSE": -2.63, "RPA": -2.51, "r²SCAN+rVV10": -2.77, "rev-vdW-DF2": -2.41, "RPBE-D3": -2.32, "HSE06-D3": -2.86, "ωB97M-V": -2.8}], "agreement": {"margin": 0.05, "all methods": {"on_each_member's_sign": {"agree": 2, "disagree": 0}, "on_each_pair's_order": {"agree": 1, "disagree": 0}}, "RPA against RPA+rSE": {"on_each_member's_sign": {"agree": 2, "disagree": 0}, "on_each_pair's_order": {"agree": 1, "disagree": 0}, "mean_difference": 0.14, "mean_absolute_difference_as_percent_of_the_mean_size": 5.5, "mean_absolute_difference_in_changes_between_members_as_percent_of_their_mean_size": 19.0}, "r²SCAN+rVV10 against RPA+rSE": {"on_each_member's_sign": {"agree": 2, "disagree": 0}, "on_each_pair's_order": {"agree": 1, "disagree": 0}, "mean_difference": -0.15, "mean_absolute_difference_as_percent_of_the_mean_size": 5.9, "mean_absolute_difference_in_changes_between_members_as_percent_of_their_mean_size": 9.5}, "rev-vdW-DF2 against RPA+rSE": {"on_each_member's_sign": {"agree": 2, "disagree": 0}, "on_each_pair's_order": {"agree": 1, "disagree": 0}, "mean_difference": 0.19, "mean_absolute_difference_as_percent_of_the_mean_size": 7.5, "mean_absolute_difference_in_changes_between_members_as_percent_of_their_mean_size": 28.6}, "RPBE-D3 against RPA+rSE": {"on_each_member's_sign": {"agree": 2, "disagree": 0}, "on_each_pair's_order": {"agree": 1, "disagree": 0}, "mean_difference": 0.335, "mean_absolute_difference_as_percent_of_the_mean_size": 13.3, "mean_absolute_difference_in_changes_between_members_as_percent_of_their_mean_size": 23.8}, "HSE06-D3 against RPA+rSE": {"on_each_member's_sign": {"agree": 2, "disagree": 0}, "on_each_pair's_order": {"agree": 1, "disagree": 0}, "mean_difference": -0.185, "mean_absolute_difference_as_percent_of_the_mean_size": 7.3, "mean_absolute_difference_in_changes_between_members_as_percent_of_their_mean_size": 42.9}, "ωB97M-V against RPA+rSE": {"on_each_member's_sign": {"agree": 2, "disagree": 0}, "on_each_pair's_order": {"agree": 1, "disagree": 0}, "mean_difference": -0.16, "mean_absolute_difference_as_percent_of_the_mean_size": 6.3, "mean_absolute_difference_in_changes_between_members_as_percent_of_their_mean_size": 9.5}}}]}